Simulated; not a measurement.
{"series": "Paramagnetic pairs with Sn on a site of In in bixbyite In₂O₃, at the charge 0", "what_changes": "its partner (a small v is a vacancy)", "about": "These values are gathered from the members' own records, and the series may have further members that aren't given here. A pair of members is compared in the methods that have both. The methods disagree on it if two put it in opposite orders, each by more than any stated margin, and it's otherwise too close to tell if one is within that margin. Signs are counted likewise. A percentage is null where the mean size is within the margin. Agreement between methods doesn't show that they're right.", "quantities": [{"quantity": "the principal hyperfine coupling of ¹¹⁵In, for the shell and along the axis where it's largest in HSE06, in MHz", "methods_and_checks": ["These are calculated by DFT in VASP, in HSE06, a dielectric-dependent PBE0, r²SCAN and PBEsol, all at HSE06's static structure, with no spin–orbit coupling. Even in the hybrids, a small isotropic part can be off by tens of per cent or more for that reason, as each record's tests on radicals show. Each cell has one k-point. For the same spin density a coupling goes as 1/S. Against measured couplings, HSE06's median error in size was 7% for nuclei other than transition-metal guests' own, which passed our check, and 39% for those, which missed it: d³ and d⁵ ions were too small, and the d⁷ and d⁸ ions of Co, Ni and Cu too large."], "members": [{"member": "C_O, S = 1/2", "note": "on site 1 of In's 2 kinds (6 O at a mean 2.18 Å in the crystal)", "HSE06": 526.0, "DD-PBE0": 520.0, "r²SCAN": 447.0, "PBEsol": 531.0}, {"member": "O_i, S = 1/2", "note": "on site 2 of In's 2 kinds (6 O at a mean 2.19 Å in the crystal); never the lowest charge", "HSE06": -108.0, "DD-PBE0": -106.0, "r²SCAN": -107.0, "PBEsol": -67.9}], "agreement": {"margin": 1.0, "all methods": {"on_each_member's_sign": {"agree": 2, "disagree": 0}, "on_each_pair's_order": {"agree": 1, "disagree": 0}}, "DD-PBE0 against HSE06": {"on_each_member's_sign": {"agree": 2, "disagree": 0}, "on_each_pair's_order": {"agree": 1, "disagree": 0}, "mean_difference": -2.0, "mean_absolute_difference_as_percent_of_the_mean_size": 1.3, "mean_absolute_difference_in_changes_between_members_as_percent_of_their_mean_size": 1.3}, "r²SCAN against HSE06": {"on_each_member's_sign": {"agree": 2, "disagree": 0}, "on_each_pair's_order": {"agree": 1, "disagree": 0}, "mean_difference": -39.0, "mean_absolute_difference_as_percent_of_the_mean_size": 12.6, "mean_absolute_difference_in_changes_between_members_as_percent_of_their_mean_size": 12.6}, "PBEsol against HSE06": {"on_each_member's_sign": {"agree": 2, "disagree": 0}, "on_each_pair's_order": {"agree": 1, "disagree": 0}, "mean_difference": 22.5, "mean_absolute_difference_as_percent_of_the_mean_size": 7.1, "mean_absolute_difference_in_changes_between_members_as_percent_of_their_mean_size": 5.5}}}, {"quantity": "the principal hyperfine coupling of ¹⁷O, for the shell and along the axis where it's largest in HSE06, in MHz", "methods_and_checks": ["These are calculated by DFT in VASP, in HSE06, a dielectric-dependent PBE0, r²SCAN and PBEsol, all at HSE06's static structure, with no spin–orbit coupling. Even in the hybrids, a small isotropic part can be off by tens of per cent or more for that reason, as each record's tests on radicals show. Each cell has one k-point. For the same spin density a coupling goes as 1/S. Against measured couplings, HSE06's median error in size was 7% for nuclei other than transition-metal guests' own, which passed our check, and 39% for those, which missed it: d³ and d⁵ ions were too small, and the d⁷ and d⁸ ions of Co, Ni and Cu too large."], "members": [{"member": "C_O, S = 1/2", "note": "on site 1 of In's 2 kinds (6 O at a mean 2.18 Å in the crystal)", "HSE06": -45.2, "DD-PBE0": -45.1, "r²SCAN": -46.1, "PBEsol": -42.6}, {"member": "O_i, S = 1/2", "note": "on site 2 of In's 2 kinds (6 O at a mean 2.19 Å in the crystal); never the lowest charge", "HSE06": -234.0, "DD-PBE0": -231.0, "r²SCAN": -260.0, "PBEsol": -190.0}], "agreement": {"margin": 1.0, "all methods": {"on_each_member's_sign": {"agree": 2, "disagree": 0}, "on_each_pair's_order": {"agree": 1, "disagree": 0}}, "DD-PBE0 against HSE06": {"on_each_member's_sign": {"agree": 2, "disagree": 0}, "on_each_pair's_order": {"agree": 1, "disagree": 0}, "mean_difference": 1.55, "mean_absolute_difference_as_percent_of_the_mean_size": 1.1, "mean_absolute_difference_in_changes_between_members_as_percent_of_their_mean_size": 1.5}, "r²SCAN against HSE06": {"on_each_member's_sign": {"agree": 2, "disagree": 0}, "on_each_pair's_order": {"agree": 1, "disagree": 0}, "mean_difference": -13.4, "mean_absolute_difference_as_percent_of_the_mean_size": 9.6, "mean_absolute_difference_in_changes_between_members_as_percent_of_their_mean_size": 13.3}, "PBEsol against HSE06": {"on_each_member's_sign": {"agree": 2, "disagree": 0}, "on_each_pair's_order": {"agree": 1, "disagree": 0}, "mean_difference": 23.3, "mean_absolute_difference_as_percent_of_the_mean_size": 16.7, "mean_absolute_difference_in_changes_between_members_as_percent_of_their_mean_size": 21.9}}}]}